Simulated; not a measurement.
{"formula": "In7S10", "space_group": "R32", "property": "orbital make-up of the electronic states", "method": {"name": "r²SCAN+rVV10, with Löwdin's projections of the states", "program": "our DFT code", "known_error": "In our tests on 61 crystals, our DFT code and VASP agreed within 0.05 eV on a centre and 1 point on a share nine times in ten, but another choice of orbitals often changes a share by 10 to 60% of itself, and typically moves a centre by 0.1 eV, or by 0.3 for an early metal's d and 0.7 for a metal's p."}, "notes": ["Our DFT code projects the states on free atoms' orbitals, made orthogonal by Löwdin's method, and our own script averages over energy, so counts and shares are approximate.", "A shell's centre is the mean energy of the middle 80% of its filled states, over all its element's atoms, and its marks are the means around their 10% and 90% points. Its count includes its share of the bonds, so a formally empty shell has one too.", "Energies are from the valence-band top, and states are counted down to −17 eV. A shell may have gaps between its marks, so its centre is a mean and needn't be a level. Weight in a distant band can pull a mark far out, and the centre too.", "The shares of the highest filled and the lowest empty state are means over any states that are degenerate with them. Those within 0.3 eV can differ, since a flatter band nearby can outweigh that state.", "The rest of the states lies in shells that aren't named, such as most elements' outer s, or in no orbital, as between the atoms.", "These states are calculated without spin–orbit coupling, which would split In 5p.", "The remaining notes are on the crystal's structure and ground state.", "The gap in r²SCAN+rVV10 is typically 20 to 30% too narrow, by our tests."], "values": {"filled_shells": {"In 5s": {"electrons_per_atom": 1.0, "centre_eV": -5.87, "lower_mark_eV": -12.4, "upper_mark_eV": -3.2}, "In 5p": {"electrons_per_atom": 1.5, "centre_eV": null, "lower_mark_eV": null, "upper_mark_eV": -1.3}, "S 3p": {"electrons_per_atom": 4.6, "centre_eV": -2.16, "lower_mark_eV": -4.9, "upper_mark_eV": -0.6}}, "shares_within_0.3_eV_of_the_valence_band_top_percent": {"S 3p": 92, "In 5p": 5, "In 5s": 1, "the rest": 2}, "shares_within_0.3_eV_of_the_conduction_band_bottom_percent": {"In 5s": 45, "S 3p": 31, "In 5p": 6, "the rest": 17}, "shares_of_the_highest_filled_state_percent": {"S 3p": 93, "In 5p": 4, "In 5s": 1, "the rest": 2}, "shares_of_the_lowest_empty_state_percent": {"In 5s": 49, "S 3p": 29, "In 5p": 5, "the rest": 18}}, "structure": {"cell": {"a": 13.329, "c": 17.435}, "sites": [["In", "6c", 0, 0, 0.0782], ["In", "18f", -0.0034, 0.5718, 0.7475], ["In", "18f", 0.0937, 0.8954, 0.27], ["S", "6c", 0, 0, 0.3274], ["S", "9d", 0.3963, 0, 0], ["S", "9e", 0.8336, 0, 0.5], ["S", "18f", 0.0342, 0.5759, 0.3948], ["S", "18f", 0.0482, 0.1934, 0.1324]], "relaxed_in": "r²SCAN+rVV10", "starting_structure": "a guess, made by putting other elements into another crystal's structure, and relaxing or resizing it with learned potentials"}, "ground_state": {"method": "r²SCAN+rVV10", "program": "our DFT code", "energy_above_hull_meV_per_atom": 64, "magnetic_order": "none"}, "notes_on_the_results": {"notes": ["Part of In 5p lies far down, among the s bands, which pull its lower mark down to −12.6 eV, and can pull its centre too, which comes out at −5.24 eV, so neither is given as a value."]}, "run_times": {"this_property": ["Our DFT code, r²SCAN+rVV10 single point with density of states (34 atoms, 3×3×3 k-mesh, 6×6×6 k-mesh for the density of states): 2.2 min on 16 vCPUs (AMD EPYC)."]}}